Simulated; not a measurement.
{"formula": "Ca2YVO6", "space_group": "P2_1/c", "property": "orbital make-up of the electronic states", "method": {"name": "r²SCAN, with Löwdin's projections of the states", "program": "our DFT code", "known_error": "In our tests on 61 crystals, our DFT code and VASP agreed within 0.05 eV on a centre and 1 point on a share nine times in ten, but another choice of orbitals often changes a share by 10 to 60% of itself, and typically moves a centre by 0.1 eV, or by 0.3 for an early metal's d and 0.7 for a metal's p."}, "notes": ["Our DFT code projects the states on free atoms' orbitals, made orthogonal by Löwdin's method, and our own script averages over energy, so counts and shares are approximate.", "A shell's centre is the mean energy of the middle 80% of its filled states, over all its element's atoms, and its marks are the means around their 10% and 90% points. Its count includes its share of the bonds, so a formally empty shell has one too.", "What a shell has below the lowest energy that is counted, as in the 2s bands of N, O and F, is left out, so its count can be short.", "Energies are from the valence-band top, and states are counted down to −12 eV. A shell may have gaps between its marks, so its centre is a mean and needn't be a level. Weight in a distant band can pull a mark far out, and the centre too.", "The shares of the highest filled and the lowest empty state are means over any states that are degenerate with them. Those within 0.3 eV can differ, since a flatter band nearby can outweigh that state.", "The rest of the states lies in shells that aren't named, such as most elements' outer s, or in no orbital, as between the atoms. Most metals' empty p shells aren't projected on, so their neighbours' counts and shares take in part of that weight.", "The empty d shell of Ca is projected on for the shares, and not for the counts.", "The d shells of Ca and Y are wide enough to take in part of the neighbours' states, so their weight in the filled states can be too high.", "The remaining notes are on the crystal's structure and ground state.", "In our tests on thirteen oxides of pentavalent V, the gap in r²SCAN was from 13% narrower than the measured one to 30% wider, and more often wider."], "values": {"filled_shells": {"Y 4d": {"electrons_per_atom": 1.3, "centre_eV": -2.4, "lower_mark_eV": -3.8, "upper_mark_eV": -0.7}, "V 3d": {"electrons_per_atom": 2.8, "centre_eV": -3.4, "lower_mark_eV": -3.9, "upper_mark_eV": -2.3}, "O 2p": {"electrons_per_atom": 5.0, "centre_eV": -1.78, "lower_mark_eV": -3.6, "upper_mark_eV": -0.3}}, "shares_within_0.3_eV_of_the_valence_band_top_percent": {"O 2p": 95, "Ca 3d": 2, "Y 4d": 1, "the rest": 2}, "shares_within_0.3_eV_of_the_conduction_band_bottom_percent": {"V 3d": 75, "O 2p": 15, "Y 4d": 6, "Ca 3d": 2, "the rest": 2}, "shares_of_the_highest_filled_state_percent": {"O 2p": 95, "Ca 3d": 2, "the rest": 2}, "shares_of_the_lowest_empty_state_percent": {"V 3d": 78, "Y 4d": 9, "O 2p": 9, "Ca 3d": 2, "the rest": 2}}, "structure": {"cell": {"a": 5.474, "b": 5.692, "c": 9.544, "beta": 124.45}, "sites": [["Ca", "4e", 0.264, 0.0557, 0.7481], ["Y", "2a", 0, 0, 0], ["V", "2d", 0.5, 0, 0.5], ["O", "4e", 0.1702, 0.0392, 0.2732], ["O", "4e", 0.2727, 0.6815, 0.05], ["O", "4e", 0.3837, 0.2238, 0.0601]], "relaxed_in": "r²SCAN", "starting_structure": "a guess, made by putting other elements into a known structure and scaling its cell"}, "ground_state": {"method": "r²SCAN", "program": "our DFT code", "energy_above_hull_meV_per_atom": 111, "magnetic_order": "none"}, "run_times": {"this_property": ["Our DFT code, r²SCAN single point with density of states, 2 runs (20 atoms, 100 k-points, 700-point k-mesh for the density of states): 29 to 39 s each on 16 vCPUs (AMD EPYC).", "Of these, the runs added for the analysis of the shells (methods run: r²SCAN) used 7.7 vCPU-minutes.", "Of these, the runs added for the analysis of the band edges (methods run: r²SCAN) used 10 vCPU-minutes.", "A calculation may also rest on runs that weren't added for it."]}}